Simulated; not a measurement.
{"series": "Local modes of Si_C–H_i in diamond, by charge", "what_changes": "the charge", "about": "These values are gathered from the members' own records, and the series may have further members that aren't given here. A pair of members is compared in the methods that have both. The methods disagree on it if two put it in opposite orders, each by more than any stated margin, and it's otherwise too close to tell if one is within that margin. Signs are counted likewise. A percentage is null where the mean size is within the margin. Agreement between methods doesn't show that they're right.", "quantities": [{"quantity": "the harmonic wavenumber of the highest local vibrational mode of the defect's light atoms and their neighbours, in cm⁻¹", "methods_and_checks": ["Plane-wave PAW DFT in VASP, by finite displacements, in cells of 64 to 224 sites. Each method relaxes the defect itself, on one fixed lattice. A mode counts as local only outside the host's phonon bands, so a defect with none may still vibrate faster than one whose mode lies in a gap between them. Another method's value is for the mode that is highest in r²SCAN, though it may not be that method's own highest. It's r²SCAN's value times their ratio, which may be from a smaller cell or fewer k-points. A small v is a vacancy. For modes of H, r²SCAN passed a check against 43 measured lines, mostly stretches, in Si, Ge, III–V and II–VI compounds and oxides. Taking the anharmonic fundamental where one is given, it was 3.3% off on average and 12% at worst, and its changes between defects in one host were 15% off, with the right sign in all 61 that were over 3%. Ten of those stretches have only a harmonic value, which was 5% too high on average. With the same anharmonic shifts, HSE06 was about 4% off (mostly too high), PBEsol 6% (mostly too low) and RPBE 3%."], "members": [{"member": "-1", "note": "In r²SCAN it lies 104% above the host's phonon bands. The light atom with the largest share is H (98%), which is nearest to Si at 1.39 Å and C at 1.61 Å.", "r²SCAN": 2756.0, "HSE06": 2800.0, "PBEsol": 2637.0, "RPBE": 2682.0}, {"member": "+1", "note": "In r²SCAN it lies 133% above the host's phonon bands. The light atom with the largest share is H (98%), which is nearest to C at 1.12 Å and C at 1.14 Å.", "r²SCAN": 3142.0, "HSE06": 2994.0, "PBEsol": 2852.0, "RPBE": 3003.0}], "agreement": {"margin": 10.0, "all methods": {"on_each_member's_sign": {"agree": 2, "disagree": 0}, "on_each_pair's_order": {"agree": 1, "disagree": 0}}, "HSE06 against r²SCAN": {"on_each_member's_sign": {"agree": 2, "disagree": 0}, "on_each_pair's_order": {"agree": 1, "disagree": 0}, "mean_difference": -52.0, "mean_absolute_difference_as_percent_of_the_mean_size": 3.3, "mean_absolute_difference_in_changes_between_members_as_percent_of_their_mean_size": 49.7}, "PBEsol against r²SCAN": {"on_each_member's_sign": {"agree": 2, "disagree": 0}, "on_each_pair's_order": {"agree": 1, "disagree": 0}, "mean_difference": -204.0, "mean_absolute_difference_as_percent_of_the_mean_size": 6.9, "mean_absolute_difference_in_changes_between_members_as_percent_of_their_mean_size": 44.3}, "RPBE against r²SCAN": {"on_each_member's_sign": {"agree": 2, "disagree": 0}, "on_each_pair's_order": {"agree": 1, "disagree": 0}, "mean_difference": -106.0, "mean_absolute_difference_as_percent_of_the_mean_size": 3.6, "mean_absolute_difference_in_changes_between_members_as_percent_of_their_mean_size": 16.8}}}]}